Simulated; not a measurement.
{"property": "local vibrational modes of a defect", "host": "3C-SiC", "formula": "SiC", "defect": "P on a site of Si", "symbol": "P_Si", "charge": "+1", "space_group_of_the_host": "F-43m", "series": ["Local modes of an atom on a site of Si in 3C-SiC", "Local modes of P_Si in 3C-SiC, by charge", "Local modes of P_Si(+1) across hosts"], "method": "Every value is calculated by DFT, and not measured, in the plane-wave PAW program VASP 6.6.1, and is in the meta-GGA r²SCAN unless it's under another method's name. The cell has 90 sites, on the lattice of r²SCAN in our DFT code, with one mean-value k-point, a cutoff of 500 eV and the PAW files C_GW_new, P_GW and Si. Its charge has a uniform background, and its forces no correction for that. Each run began with a rough one in PBEsol, from neutral atoms, whose mismatch in charge can set off a BRMIX warning there. The form and spin that it starts from were the lowest at this charge in HSE06, in a search of many sites, shapes and spins in our DFT code, on an earlier build, in which this charge is stable for some Fermi levels. That leaves out states whose carrier spreads into the host's bands. Such a search misses a lower form in about 4% of cases. r²SCAN relaxed that start, and moved the light atom (P#1) by ±0.02 Å along three axes. The other force constants began as the perfect supercell's in r²SCAN, with guessed springs for new bonds. Those that a local mode needs were then calculated, by further moves along it, until at least 95% of it lay along calculated moves. That analysis is by our own code. To compare methods, the screened hybrid HSE06 and the GGAs PBEsol and RPBE were each set to relax the defect in that cell, and to move one light atom there along its stiffest axis. All keep that one lattice. Each method's own would change its values. There is no dispersion term, spin–orbit coupling, temperature or zero-point expansion of the lattice.", "lab_check": "For modes of heavier atoms, r²SCAN passed a check against 45 measured lines in semiconductors, with none in an oxide. It found no mode for one. Its harmonic values of the rest were 2.0% off on average and 9% at worst, and its changes between defects in one host were 8% off, with the right sign in 269 of the 270 that were over 3%. HSE06 was about 2% off, and PBEsol and RPBE 3 to 4% too low. Over both H and heavier atoms, 45 isotope shifts were 4.6% off. Most of the measured lines were read in abstracts, reviews and tables, and no mode in a gap of the host's bands was among them.", "known_error": "In 95 defects in oxides, nitrides and other crystals with wide gaps, a cell of about twice this size changed local modes by 0.5% on average and 2.6% at most, but for one that relaxed otherwise. A 2×2×2 k-mesh changed those of about 120 defects by 0.2% on average and 3% at most. Harder PAW files at 950 eV changed 115 defects' modes by 0.5% on average and 7% at most. Moving every atom changed three defects' by at most 0.2%. A mode near a band's edge can count as local in one cell and not in another, and one can be missed if it's weakly localised, above all in a gap, or if it lies mostly on a displaced neighbour. Under 1,000 cm⁻¹ HSE06's values, which come from its forces, are now and then rough. ", "definitions": "A local mode here lies outside the perfect crystal's phonon bands (over 1% above their top, or in a gap and 2.5% clear of them), and has at least 30% of its kinetic energy on the light atoms and their neighbours. The defect's other atoms may have modes of their own, which are given apart, and only where they were calculated and lie over 2% above the bands. The point group is that of the atoms within about 3 Å of the defect, to 0.05 Å. Modes that it makes degenerate are given as one, at their mean, since the cell's shape and its k-points can split them, and can lower the point group too. Wavenumbers are harmonic unless they're called anharmonic, and are for each element's commonest isotope. Whether a mode shows in infrared absorption or Raman scattering isn't calculated. A light atom's force constants and own wavenumbers are with every other atom held, along its three principal axes, and aren't lines of a spectrum. Its quartiles are those of the wavenumbers among which its kinetic energy along that axis is shared once all atoms move. Inside the host's bands these are rough, since they rest mostly on the perfect crystal's force constants, and are no sharp lines. A small v is a vacancy.", "structure_in_r²SCAN": {"shape": "One P lies on a 4-fold site of Si, with 4 C at 1.82 Å.", "point_group": "Td", "atoms_Å": {"P#1": "0.000 0.000 0.000", "C#2": "1.052 1.052 1.052", "C#3": "-1.052 1.053 -1.053", "C#4": "-1.052 -1.052 1.053", "C#5": "1.052 -1.052 -1.052"}, "largest_force_left_eV/Å": 0.008}, "electrons_in_r²SCAN": {"net_spin_μB": 0, "least_gap_within_one_spin_at_the_k_point_eV": 2.79, "energies_of_other_net_spins_above_it_unrelaxed_eV": {"2 μB": 2.77}}, "top_of_the_host's_phonon_bands_in_r²SCAN": "965 cm⁻¹, from the force constants of a perfect cell of 216 sites. Those lack the long-range field of the longest longitudinal optical waves, which may lie higher, or in a gap. Without that field a gap among the optical bands can also close, and a mode in it then isn't listed.", "local_modes": "In r²SCAN none was found about P#1, whose motion is shared among the host's own modes, or only weakly localised.", "light_atoms_in_r²SCAN": [{"atom": "P#1", "neighbours_Å": {"C#2": 1.822, "C#5": 1.823, "C#4": 1.823, "C#3": 1.823}, "principal_axes": [{"axis": "-0.44 -0.63 -0.64", "force_constant_eV/Å²": 30.3, "own_wavenumber_cm⁻¹": 516, "quartiles_cm⁻¹": [340, 440, 580]}, {"axis": "-0.90 0.34 0.28", "force_constant_eV/Å²": 30.3, "own_wavenumber_cm⁻¹": 515, "quartiles_cm⁻¹": [340, 440, 580]}, {"axis": "-0.04 -0.70 0.72", "force_constant_eV/Å²": 30.1, "own_wavenumber_cm⁻¹": 514, "quartiles_cm⁻¹": [340, 450, 590]}]}], "own_wavenumber_of_P#1_along_its_stiffest_axis": {"by_method_cm⁻¹": {"r²SCAN": 516, "HSE06": 525, "PBEsol": 510, "RPBE": 510, "r²SCAN with harder PAW files at 950 eV": 517}, "methods'_range_as_%_of_their_mean": 2.9}, "bonds_by_method_Å": {"mean from P#1 to C#2, C#5, C#4 and C#3": {"r²SCAN": 1.823, "HSE06": 1.821, "PBEsol": 1.82, "RPBE": 1.824, "r²SCAN with harder PAW files at 950 eV": 1.821}}, "host_crystal": {"primitive_cell_Å": ["2.1783 -2.1783 0.0000", "-2.1783 0.0000 -2.1783", "2.1783 2.1783 0.0000"], "supercell_matrices": {"90 sites": [[1, 2, 4], [-1, 3, 1], [-4, -3, -2]]}}, "run_times": ["r²SCAN relaxation, force constants and local modes, in VASP, in the small cell (90 atoms): 388 s on 16 vCPUs (AMD EPYC).", "HSE06 relaxation and displacements, in VASP, in the small cell (90 atoms): 580 s on 16 vCPUs (Intel Xeon).", "PBEsol relaxation and displacements, in VASP, in the small cell (90 atoms): 97 s on 16 vCPUs (AMD EPYC).", "RPBE relaxation and displacements, in VASP, in the small cell (90 atoms): 92 s on 16 vCPUs (AMD EPYC).", "r²SCAN relaxation and displacements, in VASP, in the small cell, with harder PAW files at 950 eV (90 atoms): 3,810 s on 16 vCPUs (AMD EPYC).", "r²SCAN single point at another spin, in VASP, in the small cell (90 atoms): 98 s on 16 vCPUs (Intel Xeon)."]}